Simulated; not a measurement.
{"formula": "CaZr2N3", "space_group": "Immm", "property": "plasma frequency and Fermi velocity", "method": {"name": "r²SCAN", "program": "The DFT code and BoltzTraP2 26.3.1", "known_error": "In our tests on 28 metals, its plasma frequencies missed the measured ones by 13% in the median and were mostly too high, most of all in the magnets Fe and FeSn, at 1.7 and 2.6 times the measured."}, "notes": ["BoltzTraP2 interpolated the bands from 408 irreducible k-points. The sums over the Fermi surface are at 300 K, without spin–orbit coupling. The plasma frequency is Drude's, unscreened. All electrons are taken to have one mean free path λ, which isn't calculated. Correlations that make electrons heavier are left out."], "values": {"plasma_frequency_eV": 3.01, "rms_fermi_velocity_1e5_m_per_s": 2.99, "resistivity_times_mean_free_path_1e-16_ohm_m2": 22.0, "lowest_plasma_frequency_eV": 2.35, "highest_plasma_frequency_eV": 3.56, "resistivity_times_mean_free_path_along_best_axis_1e-16_ohm_m2": 15.2, "resistivity_times_mean_free_path_along_worst_axis_1e-16_ohm_m2": 30.7}, "structure": {"cell": {"a": 3.504, "b": 4.488, "c": 11.034}, "sites": [["Ca", "2a", 0, 0, 0], ["Zr", "4i", 0, 0, 0.3133], ["N", "2c", 0.5, 0.5, 0], ["N", "4j", 0.5, 0, 0.1974]], "relaxed_in": "r²SCAN", "starting_structure": "a guess, made by putting other elements into a known structure and scaling its cell"}, "ground_state": {"method": "r²SCAN", "program": "dft", "energy_above_hull_meV_per_atom": 220, "magnetic_order": "none"}, "notes_on_the_results": {"notes": ["The plasma frequency is 3.56 eV along a, 2.99 along b and 2.35 along c, with a root mean square of 3.01. On their own k-mesh, these sums have 0.56 states per eV and atom at the Fermi level.", "The resistivity times λ is 15.2 × 10⁻¹⁶ Ω m² along a, 26.3 along b and 30.7 along c, with a harmonic mean of 22.0.", "The remaining notes are on the crystal's structure and ground state.", "The crystal lies 220 meV per atom above another structure of this formula, one from our own calculations in space group P-3m1."]}, "run_times": {"this_property": ["r²SCAN single point with band energies, 2 runs (6 atoms, 540 k-points): 9 s (bands at 320 k-points) and 12 s (bands at 166 k-points) on 4 vCPUs (AMD EPYC).", "r²SCAN single point with band energies (6 atoms, 540 k-points, bands at 408 k-points): 9 s on 16 vCPUs (Intel Xeon).", "BoltzTraP2, band interpolation and Boltzmann transport, 2 runs (6 atoms, 3 bands): 4 s (166 irreducible k-points) and 4 s (408 irreducible k-points) on 4 vCPUs (Intel Xeon).", "Together these used 4.3 vCPU-minutes."]}}